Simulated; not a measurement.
{"title": "Ordered monolayers of R–COOH (R = 1H,1H,2H,2H-perfluorodecyl) on bare θ-TaN(0001), ending in Ta", "method": "Plane-wave PAW DFT in VASP 6.6.1, at 0 K with no vibrations. rev-vdW-DF2 relaxed the structures, and r²SCAN+rVV10, optB88-vdW and BEEF-vdW are single points on those. The three vdW-DFs use VASP's recommended PAW datasets at 500 eV, and r²SCAN+rVV10 harder ones at 600 eV. The single points have real-space projectors, a dipole correction and on a metal a finer mesh of k-points than the relaxations. Smearing is Gaussian, of 0.15 eV on a metal and otherwise 0.03, and energies are extrapolated to none. At each density, rigid molecules with extended chains were packed from random starts, the learned potential PET-MAD-S with D3 relaxed and varied the best of those, and DFT relaxed the lowest few. The free molecule is the lowest of up to four conformers, with its chain extended. A second search on the potential began from the lowest arrangements of the heads and their protons that it had found with ethyl tails.", "known_errors": "This kind of calculation missed our marks against measured monolayers, each of which was compared at its measured density, or else at the one with the lowest energy per molecule. For 33 layers the change of work function was off by 0.5 to 0.6 eV (69 to 87%, by the functional), mostly too negative, which is about as poor as guessing one value. Only 8 of those were measured from a clean face, and there rev-vdW-DF2 was off by 0.4 eV (56%). The tilts of 22 were off by 23° (109%), mostly too large. The thicknesses of 13 were off by 18%, and the densities of 18 by 19%, both mostly too small. The energies are unchecked. A second, harder search of 55 random layers found a packing over 0.1 eV lower for 3 of them, by up to 0.3 eV (16%). It moved their changes of work function, which depend strongly on the packing, by about 0.14 eV (12%) on average, and by up to 1.6 eV. Finer k-points moved 16 layers' energies by at most 0.02 eV (0.3% on average). The layer is a perfect crystal with at most three molecules in its cell, on a flat face. So small a cell can space the heads unevenly, which overstates a layer's crowding. A real layer has disordered chains, domains and pinholes, and may rebuild the face, as thiolates do on Cu, Ag and Au by binding adatoms. The search started from the stated form of the head, with acidic protons free to move, so another form may be lower. No barrier to forming the layer, or to its falling apart, was calculated. The energies leave out the entropy that a gas loses on binding, and any solvent, so they don't by themselves say which density forms. ", "face": {"name": "bare θ-TaN(0001), ending in Ta", "made": "The slab was cut from the bulk crystal, with 7 atomic layers, and Ta outermost on both sides. The lowest 3 are held at the bulk's places. It keeps the lattice constants of r²SCAN+rVV10, and was relaxed again in each layer's own cell.", "caveat": "θ-TaN has the structure of WC, and isn't the usual hexagonal phase, ε. Barrier films are mostly cubic or amorphous.", "known_error": "The values are for the face as it was prepared, unless a doubt says otherwise."}, "molecule": {"formula": "C₁₁H₅F₁₇O₂", "smiles": "OC(=O)CCC(F)(F)C(F)(F)C(F)(F)C(F)(F)C(F)(F)C(F)(F)C(F)(F)C(F)(F)F", "R": "1H,1H,2H,2H-perfluorodecyl"}, "equation": "R–COOH → RCOO* + ½ H₂", "notation": "* marks what is on the face, and a negative energy is downhill from the clean face and the gas. A tilt is from the face's normal, and the thickness runs from the clean face's highest atom to each molecule's highest, both other than H, and is averaged over the cell's molecules. The change of work function is that of the vacuum level over the face, against that under the slab.", "layers": [{"molecules_per_nm²": 3.84, "area_per_molecule_Å²": 26.0, "molecules_in_the_cell": 2, "k_points": "4×8", "energy_per_area_in_rev-vdW-DF2_eV_per_nm²": -14.3, "work_function_of_the_clean_slab_eV": {"rev-vdW-DF2": 5.29, "r²SCAN+rVV10": 5.24, "optB88-vdW": 5.26, "BEEF-vdW": 5.25}, "tilt_of_each_tail_degrees": [19, 17], "thickness_Å": 14.9, "gauche_bonds_within_the_cell's_tails": 2, "each_molecule's_bonds_to_the_face_Å": ["O–Ta 2.14, O–Ta 2.16, O–Ta 2.19, O–Ta 2.22, O–Ta 2.23, C–Ta 2.30, C–Ta 2.55, C–Ta 2.60, O–Ta 2.69", "O–Ta 2.15, O–Ta 2.17, O–Ta 2.18, O–Ta 2.22, C–Ta 2.29, O–Ta 2.38, C–Ta 2.47, C–Ta 2.59, O–Ta 2.63"], "packings_relaxed_with_the_potential": 240, "DFT's_other_packings_above_it_eV_per_molecule": [0.3, 0.37], "notes_on_the_results": {"doubts": ["A carboxylate has bent over, and binds through its carbon too, with two single C–O bonds. Its dipole is unlike the upright form's."]}}, {"molecules_per_nm²": 3.36, "area_per_molecule_Å²": 29.7, "molecules_in_the_cell": 1, "k_points": "7×8", "energy_per_area_in_rev-vdW-DF2_eV_per_nm²": -13.8, "work_function_of_the_clean_slab_eV": {"rev-vdW-DF2": 5.3, "r²SCAN+rVV10": 5.24, "optB88-vdW": 5.26, "BEEF-vdW": 5.25}, "tilt_of_each_tail_degrees": [37], "thickness_Å": 13.6, "gauche_bonds_within_the_cell's_tails": 0, "each_molecule's_bonds_to_the_face_Å": ["O–Ta 2.16, O–Ta 2.16, O–Ta 2.17, O–Ta 2.18, C–Ta 2.38, O–Ta 2.40, C–Ta 2.42, O–Ta 2.43, C–Ta 2.57"], "packings_relaxed_with_the_potential": 234, "DFT's_other_packings_above_it_eV_per_molecule": [0.15, 0.7], "notes_on_the_results": {"doubts": ["A carboxylate has bent over, and binds through its carbon too, with two single C–O bonds. Its dipole is unlike the upright form's."]}}, {"molecules_per_nm²": 2.69, "area_per_molecule_Å²": 37.2, "molecules_in_the_cell": 1, "k_points": "6×9", "energy_per_area_in_rev-vdW-DF2_eV_per_nm²": -10.9, "work_function_of_the_clean_slab_eV": {"rev-vdW-DF2": 5.29, "r²SCAN+rVV10": 5.24, "optB88-vdW": 5.27, "BEEF-vdW": 5.25}, "tilt_of_each_tail_degrees": [50], "thickness_Å": 11.6, "gauche_bonds_within_the_cell's_tails": 0, "each_molecule's_bonds_to_the_face_Å": ["O–Ta 2.14, O–Ta 2.16, O–Ta 2.18, O–Ta 2.18, C–Ta 2.34, O–Ta 2.40, C–Ta 2.46, O–Ta 2.59, C–Ta 2.59"], "packings_relaxed_with_the_potential": 236, "DFT's_other_packings_above_it_eV_per_molecule": [0.09, 0.56, 0.69, 0.71], "notes_on_the_results": {"doubts": ["A carboxylate has bent over, and binds through its carbon too, with two single C–O bonds. Its dipole is unlike the upright form's."]}}], "between_the_densities": {"molecules_per_nm²_with_the_lowest_energy_per_molecule": {"rev-vdW-DF2": 3.36, "r²SCAN+rVV10": 2.69, "optB88-vdW": 3.36, "BEEF-vdW": 3.36}, "one_density_is_within_0.05_eV_of_the_lowest_in_every_method": true, "note": "An added molecule's energy is a small difference between two layers, which magnifies their errors several times."}, "structure_of_one_layer": {"molecules_per_nm²": 3.36, "cell_Å": [[-5.075, 2.93, 0.0], [-2.537, -4.395, 0.0], [0.0, 0.0, 42.0]], "atoms_Å": ["Ta -2.54 1.47 1.00 held", "N -4.23 -1.47 2.44 held", "Ta -2.54 1.47 3.88 held", "N -4.23 -1.46 5.34", "Ta -2.54 1.46 6.79", "N -4.23 -1.45 8.23", "Ta -2.52 1.45 9.69", "Ta 0.00 0.00 1.00 held", "N -1.69 -2.93 2.44 held", "Ta 0.00 0.00 3.88 held", "N -1.69 -2.93 5.34", "Ta 0.00 -0.00 6.79", "N -1.68 -2.92 8.23", "Ta -0.03 -0.01 9.68", "Ta -2.54 -1.47 1.00 held", "N -1.69 0.00 2.44 held", "Ta -2.54 -1.47 3.88 held", "N -1.69 0.00 5.34", "Ta -2.54 -1.47 6.77", "N -1.69 0.01 8.20", "Ta -2.51 -1.43 9.60", "Ta -5.08 0.00 1.00 held", "N -4.23 1.47 2.44 held", "Ta -5.08 0.00 3.88 held", "N -4.23 1.47 5.34", "Ta -5.07 0.00 6.79", "N -4.24 1.45 8.25", "Ta -5.07 0.01 9.72", "O 0.56 1.50 11.11", "C -0.90 1.42 11.44", "O -1.50 2.74 11.12", "C -1.04 1.08 12.90", "C -2.49 1.19 13.37", "C -2.61 0.69 14.80", "F -1.67 1.29 15.59", "F -2.37 -0.68 14.84", "C -4.02 0.94 15.42", "F -4.32 2.27 15.25", "F -4.93 0.20 14.69", "C -4.17 0.58 16.95", "F -3.90 -0.75 17.08", "F -3.24 1.30 17.64", "C -5.58 0.88 17.58", "F -5.85 2.21 17.42", "F -6.52 0.15 16.90", "C -5.68 0.53 19.11", "F -5.43 -0.80 19.27", "F -4.73 1.25 19.78", "C -7.07 0.85 19.76", "F -7.34 2.18 19.61", "F -8.03 0.13 19.12", "C -7.16 0.51 21.30", "F -6.92 -0.81 21.48", "F -6.23 1.24 21.97", "C -8.55 0.82 21.96", "F -8.84 2.14 21.89", "F -8.48 0.47 23.26", "F -9.54 0.12 21.37", "H -0.39 1.74 13.49", "H -0.67 0.05 13.02", "H -3.17 0.60 12.73", "H -2.83 2.24 13.34"]}, "run_times": ["rev-vdW-DF2 relaxation of a molecule in VASP, with the learned potential PET-MAD-S choosing the steps, 2 runs (35 atoms): 858 to 1,319 s each on 32 vCPUs (AMD EPYC).", "single points of a molecule in VASP, in rev-vdW-DF2, optB88-vdW, BEEF-vdW (35 atoms): 770 s on 32 vCPUs (Intel Xeon).", "single points of a molecule in VASP, in r²SCAN+rVV10 (35 atoms): 726 s on 32 vCPUs (AMD EPYC).", "rev-vdW-DF2 relaxation of a molecule in VASP, with the learned potential PET-MAD-S choosing the steps (2 atoms): 160 s on 8 vCPUs (AMD EPYC).", "single points of a molecule in VASP, in rev-vdW-DF2, optB88-vdW, BEEF-vdW (2 atoms): 206 s on 8 vCPUs (AMD EPYC).", "single points of a molecule in VASP, in r²SCAN+rVV10 (2 atoms): 183 s on 8 vCPUs (AMD EPYC).", "search over packings with the learned potential PET-MAD-S and D3, 6 runs (69 to 117 atoms): 373 to 1,264 s each on 32 vCPUs (AMD EPYC, Intel Xeon).", "rev-vdW-DF2 relaxation in VASP, with the learned potential PET-MAD-S choosing the steps, 12 runs (62 to 117 atoms): 1,819 to 5,892 s each on 32 vCPUs (AMD EPYC, Intel Xeon).", "rev-vdW-DF2 relaxation in VASP, with the learned potential PET-MAD-S choosing the steps, 7 runs (28 to 49 atoms): 1,377 to 2,942 s each on 16 vCPUs (AMD EPYC).", "single points in VASP, in rev-vdW-DF2, optB88-vdW, BEEF-vdW, 3 runs (62 to 117 atoms): 2,161 to 6,126 s each on 32 vCPUs (AMD EPYC).", "single points in VASP, in r²SCAN+rVV10, 6 runs (28 to 117 atoms): 2,619 to 12,184 s each on 32 vCPUs (AMD EPYC, Intel Xeon).", "single points in VASP, in rev-vdW-DF2, with spin, 3 runs (62 to 117 atoms): 630 to 2,105 s each on 32 vCPUs (AMD EPYC).", "single points in VASP, in rev-vdW-DF2, optB88-vdW, BEEF-vdW, 3 runs (28 to 49 atoms): 1,990 to 3,958 s each on 16 vCPUs (AMD EPYC).", "search over packings with the learned potential PET-MAD-S and D3, 12 runs (38 to 69 atoms): 126 to 614 s each on 16 vCPUs (AMD EPYC, Intel Xeon)."]}